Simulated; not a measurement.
{"formula": "BaPb3Ti4O12", "space_group": "Pmm2", "property": "effective masses", "method": {"name": "r²SCAN without spin–orbit coupling or phonons, as the bare bands' conductivity masses, averaged over each edge's carriers at 300 K", "program": "The DFT code and BoltzTraP2 26.3.1", "known_error": "In our tests against HSE06 with spin–orbit coupling, r²SCAN's mean masses were 8% off for the electrons of 12 semiconductors and 13% off for the holes of nine, which were mostly too light."}, "notes": ["A carrier's mass is the harmonic mean over directions.", "The distance to the next band is the least at one k-point, among the states within 0.1 eV of the edge.", "Spin–orbit coupling on its heavy atoms can change the masses markedly.", "Values are capped at 50 mₑ. A heavier mass is only rough, and the interpolation's noise can make it far too light.", "The calculated cell is nearly 4 copies of a smaller one. That folds the bands, so the next band can be the same one, brought from another wavevector.", "The remaining notes are on the crystal's structure and ground state.", "The gap in r²SCAN is typically 20 to 30% too narrow, by our tests."], "structure": {"cell": {"a": 3.892, "b": 15.553, "c": 4.315}, "sites": [["Ba", "1a", 0, 0, 0.0031], ["Pb", "1b", 0, 0.5, 0.0737], ["Pb", "2g", 0, 0.252, 0.0759], ["Ti", "2h", 0.5, 0.1264, 0.5241], ["Ti", "2h", 0.5, 0.3756, 0.5282], ["O", "1c", 0.5, 0, 0.4686], ["O", "1d", 0.5, 0.5, 0.4341], ["O", "2g", 0, 0.1274, 0.4477], ["O", "2g", 0, 0.3759, 0.4362], ["O", "2h", 0.5, 0.126, 0.9339], ["O", "2h", 0.5, 0.2516, 0.433], ["O", "2h", 0.5, 0.3756, 0.9336]], "relaxed_in": "r²SCAN", "starting_structure": "a guess, made by putting other elements into another crystal's structure, and relaxing or resizing it with learned potentials"}, "values": {"electron_mass_mₑ": 0.93, "electron_masses_by_direction_mₑ": {"along a": 0.61, "along b": 0.64, "along c": "over 50"}, "electron_density_of_states_mass_mₑ": 2.8, "effective_density_of_conduction_states_at_300_K_per_cm3": 1.1e+20, "distance_to_the_next_conduction_band_eV": 0.37, "hole_mass_mₑ": 0.94, "hole_masses_by_direction_mₑ": {"along a": 0.48, "along c": 1.0, "along b": 6.4}, "hole_density_of_states_mass_mₑ": 1.1, "effective_density_of_valence_states_at_300_K_per_cm3": 3e+19, "distance_to_the_next_valence_band_eV": 0.31}, "ground_state": {"method": "r²SCAN", "program": "dft", "energy_above_hull_meV_per_atom": 4, "magnetic_order": "none"}, "notes_on_the_results": {"notes": ["Electrons: 0.61 mₑ along a, 0.64 along b and 430 along c, with a harmonic mean of 0.93. Their density-of-states mass, with all bands and valleys, is 2.76 mₑ. At the edge's own wavevector, the next band lies 0.75 eV higher. Among the states within 0.1 eV of the edge, that vertical distance falls to about 0.37 eV."]}, "run_times": {"this_property": ["r²SCAN single point with band energies, 6 runs (20 atoms, 32 k-points): from 23 s (bands at 48 k-points) to 95 s (bands at 223 k-points) on 16 vCPUs, summing to 4.8 min.", "BoltzTraP2, band interpolation and Boltzmann transport (20 atoms, 5 bands, 571 irreducible k-points): 16 s on 4 vCPUs (AMD EPYC).", "Together these used 78 vCPU-minutes."]}}